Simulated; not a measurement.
{"material": "Fm-3m RbI(100) on R-3c LaAlO₃(11-20)", "family": "junctions of semiconductors and insulators", "design": {"substrate": "LaAlO3", "film": "RbI", "fit": 1}, "method": "One abrupt interface between two stoichiometric slabs in vacuum, at 0 K, with the film strained to the substrate. Indices are on the axes of each space group's standard setting. Each crystal was relaxed beforehand in r²SCAN+rVV10 in VASP. The learned potential PET-MAD ranked its faces and endings, and with D3 chose the arrangement, and but for magnetic metals and some other magnets set the film's thinning and inner displacements and each slab's far face, which DFT holds as they are. r²SCAN+rVV10 in our DFT code (PAW, 480 eV, dipole correction) relaxed up to 6 Å on each side of the interface, and the same atoms of each slab alone, for up to three pairs of endings. The values are those of the pair with the highest work of separation less the cost of its two cuts, which is the potential's less what the bare slabs gain in DFT. Band edges are those of the unstrained bulk crystals in HSE06, plus any spin–orbit shift from r²SCAN in VASP, lined up by the atoms' potentials in each slab's middle, and followed to the interface along any field there.", "check_against_measurements": {"summary": "The valence offsets were compared with published measurements on 103 pairs, whatever face was measured, and the conduction offsets on 40, many of them derived from measured gaps. They were 0.91 and 0.93 eV off (root mean square). Half of the valence offsets were within 0.38 eV, but 19 missed by over 1 eV, and the worst by 3.9 eV. Sorted afterwards, those with a face that is said to be made neutral by a partly filled plane, or with a warning of a field, did no better than predicting no change, and those with a gap of over 6 eV were about 1.2 eV off. The work and the dipole are unchecked. About a fifth of the library was added after this comparison: most of its magnets, ordered alloys and semimetals, every crystal of over 24 atoms, and those with Pr, Nd or a noble gas.", "properties": {"valence offset": {"bar": "missed, with a mean error in a change of 0.92 eV, against a bar of 0.35 and 1.76 for predicting no change", "least_change_taken_as_resolved": "0.95 eV"}, "conduction offset": {"bar": "missed, with a mean error in a change of 0.70 eV, against a bar of 0.35 and 1.42 for predicting no change", "least_change_taken_as_resolved": "0.95 eV"}}}, "known_limit": "Our DFT code often warns that a k-mesh, which is shifted off Γ, lacks the crystal's symmetry. For 107 bulk crystals with that warning, the HSE06 gaps were within 0.1 eV of VASP's. Its effect on the slabs is untested.", "warnings": ["Nothing tests how far the two crystals would react in time, or whether this interface could be grown. Other faces, endings or oxygen contents can give very different values."], "caution": "Some of these results are doubtful; see the notes after them.", "substrate": {"formula": "LaAlO3", "space_group": "R-3c", "lattice_lengths_A": [5.35, 5.35, 13.066], "face": "(11-20)", "cells_in_the_ending": 1, "outer_planes_before_relaxing": "O₂, La₂Al₂O at 1.4 Å, O at 1.6 Å, O₄ at 2.8 Å (the cut goes through a plane of O₄, and leaves it partly filled, with O₂)", "on_the_relaxed_bare_face": "each element's outermost atom lies at a depth of 0.0 Å for O, 0.9 Å for La and 1.1 Å for Al", "hse06_gap_eV": 5.24, "r2scan_rvv10_gap_without_spin_orbit_coupling_eV": 4.34, "spin_orbit_coupling_included": true, "bare_ionisation_energy_eV": 7.44, "bare_electron_affinity_eV": 2.2}, "film": {"formula": "RbI", "space_group": "Fm-3m", "lattice_lengths_A": [7.315, 7.315, 7.315], "face": "(100)", "cells_in_the_ending": 1, "outer_planes_before_relaxing": "RbI, RbI at 3.7 Å", "on_the_relaxed_bare_face": "each element's outermost atom lies at a depth of 0.0 Å for I and 0.0 Å for Rb", "note": "The lattice lengths are the unstrained crystal's, and the bare levels the strained film's.", "hse06_gap_eV": 4.61, "r2scan_rvv10_gap_without_spin_orbit_coupling_eV": 4.42, "spin_orbit_coupling_included": true, "bare_ionisation_energy_eV": 5.9, "bare_electron_affinity_eV": 1.29}, "fit": "3 cells of RbI(100) on 2 of LaAlO₃(11-20), with [011] along [1-10-1], in 80.7 Å² and 170 atoms; the film is strained by +3.2% and −2.6% in the plane and +0.2% along its normal", "values": {"valence_offset_eV": 0.72, "conduction_offset_eV": 0.08, "work_of_separation_J_per_m2": 0.58, "shortest_distance_across_A": 2.71, "interface_dipole_eV": -0.82, "alignment": "between types I and II, as the two conduction edges are nearly level"}, "standard_errors": {}, "definitions": {"valence_offset_eV": "The film's valence edge less the substrate's.", "conduction_offset_eV": "The film's conduction edge less the substrate's.", "work_of_separation_J_per_m2": "The energy to part the interface into two relaxed slabs, with the film still strained.", "shortest_distance_across_A": "The shortest distance between an atom of the substrate and one of the film.", "interface_dipole_eV": "How far joining raises the film's levels against the substrate's, from where a common vacuum level puts them."}, "search": ["the learned potential PET-MAD, with D3's dispersion, relaxed 30 placings of 3 pairs of endings, and has a work of separation of 0.63 J/m² for this one", "LaAlO₃ ends, before relaxing and in one cell of its face, in O₂, La₂Al₂O at 1.4 Å, O at 1.6 Å, O₄ at 2.8 Å (the cut goes through a plane of O₄, and leaves it partly filled, with O₂)", "RbI ends, before relaxing and in one cell of its face, in RbI, RbI at 3.7 Å"], "other_endings": ["in the same DFT with LaAlO₃ ending in O₂, La₂Al₂O at 1.2 Å, O at 1.4 Å, O₄ at 2.6 Å (the cut goes through a plane of O₄, and leaves it partly filled, with O₂), which ranks 0.11 J/m² behind: valence offset +1.42 eV, conduction offset +0.78 eV, dipole −0.22 eV and work of separation 0.31 J/m², with a bare ionisation energy of 7.54 eV for LaAlO₃ and Rb–O nearest across (its joined cell's furthest atom, of I, moved 0.35 Å)", "in the same DFT with LaAlO₃ ending in another arrangement of the same planes, which ranks 0.22 J/m² behind: valence offset +1.49 eV, conduction offset +0.86 eV, dipole −0.25 eV and work of separation 0.30 J/m², with a bare ionisation energy of 7.64 eV for LaAlO₃ and Rb–O nearest across (its joined cell's furthest atom, of O, moved 0.52 Å)"], "bonding": "shortest distance across 2.71 Å (Rb–O, the film's atom first); contacts within 1.17 times their covalent radii and 0.7 Å of both atoms' shortest: Rb–O 6.2 per nm² at 2.71–3.34 Å, I–La 3.7 per nm² at 3.51–3.64 Å", "structure": {"cell_A": [[5.339, 0.0, 0.0], [-0.041, 15.116, 0.0], [0.0, 0.0, 50.4]], "symbols": "O O O La La Al Al O O O O O O La La Al Al O O O O O O La La Al Al O O O O O O La La Al Al O O O O O O La La Al Al O O O O O O La La Al Al O O O O O O La La Al Al O O O O O O La La Al Al O O O O O O La La Al Al O O O O O O La La Al Al O O O O O O La La Al Al O O O O O O La La Al Al O O O O O O La La Al Al O O O O O O La La Al Al O O O Rb I Rb I Rb I Rb I Rb I Rb I Rb I Rb I Rb I Rb I Rb I Rb I Rb I Rb I Rb I", "substrate_atoms": 140, "positions_from_the_learned_potential_A": [[1.66, 0.02, 7.58], [1.63, 3.77, 7.62], [5.16, 5.68, 8.43], [2.6, 5.68, 8.55], [2.6, 1.9, 8.57], [0.15, 7.53, 8.67], [0.14, 3.81, 8.69], [5.23, 1.88, 8.59], [3.91, 3.82, 9.78], [1.24, 7.45, 10.1], [3.96, 7.52, 9.86], [1.19, 3.87, 10.17], [2.65, 1.89, 11.17], [5.32, 1.88, 11.3], [5.28, 5.69, 11.32], [2.67, 3.77, 11.29], [2.64, 7.56, 11.29], [2.71, 5.67, 11.41], [1.33, 0.09, 12.65], [4.09, 3.67, 12.53], [1.44, 3.69, 12.75], [4.0, 0.1, 12.64], [5.32, 5.67, 13.82], [2.65, 5.67, 13.97], [2.66, 1.89, 13.97], [5.32, 7.56, 13.97], [5.33, 3.78, 13.97], [5.33, 1.89, 14.12], [3.92, 3.89, 15.23], [1.39, 7.45, 15.23], [4.06, 7.45, 15.38], [1.25, 3.89, 15.38], [2.66, 1.89, 16.49], [5.33, 1.89, 16.64], [5.32, 5.67, 16.64], [2.66, 3.78, 16.64], [2.65, 7.56, 16.64], [2.65, 5.67, 16.79], [1.26, 0.11, 17.91], [4.07, 3.67, 17.91], [1.4, 3.67, 18.06], [3.93, 0.11, 18.06], [5.32, 5.67, 19.17], [2.65, 5.67, 19.32], [2.66, 1.89, 19.32], [5.32, 7.56, 19.32], [5.33, 3.78, 19.32], [5.33, 1.89, 19.47], [4.0, 3.89, 20.67], [1.42, 7.48, 20.54], [4.08, 7.45, 20.75], [1.33, 3.88, 20.64], [2.73, 1.89, 21.87], [5.3, 1.91, 21.98], [5.32, 5.66, 21.99], [2.65, 3.78, 22.01], [2.65, 7.54, 21.99], [2.63, 5.67, 22.14], [1.19, 0.09, 23.11], [3.93, 3.73, 23.49], [1.25, 3.67, 23.18], [3.88, 0.05, 23.56], [5.26, 5.67, 24.61], [2.59, 5.71, 24.77], [2.61, 1.9, 24.85], [0.14, 0.02, 24.56], [0.14, 3.76, 24.58], [5.25, 1.89, 24.79], [1.53, 7.61, 25.67], [1.57, 3.84, 25.74], [1.64, 7.58, 7.58], [1.61, 11.33, 7.62], [5.14, 13.24, 8.43], [2.58, 13.24, 8.55], [2.58, 9.45, 8.57], [0.13, 15.09, 8.67], [0.12, 11.37, 8.69], [5.21, 9.44, 8.59], [3.89, 11.38, 9.78], [1.22, 15.01, 10.1], [3.94, 15.08, 9.86], [1.17, 11.43, 10.17], [2.63, 9.45, 11.17], [5.3, 9.44, 11.3], [5.26, 13.25, 11.32], [2.65, 11.33, 11.29], [2.66, 0.01, 11.29], [2.69, 13.22, 11.41], [1.31, 7.65, 12.65], [4.07, 11.23, 12.53], [1.42, 11.25, 12.75], [3.98, 7.66, 12.64], [5.3, 13.23, 13.82], [2.63, 13.23, 13.97], [2.64, 9.45, 13.97], [5.3, 15.12, 13.97], [5.31, 11.34, 13.97], [5.31, 9.45, 14.12], [3.9, 11.44, 15.23], [1.37, 15.01, 15.23], [4.04, 15.01, 15.38], [1.23, 11.44, 15.38], [2.64, 9.45, 16.49], [5.31, 9.45, 16.64], [5.3, 13.23, 16.64], [2.64, 11.34, 16.64], [2.63, 15.12, 16.64], [2.63, 13.23, 16.79], [1.24, 7.66, 17.91], [4.05, 11.23, 17.91], [1.38, 11.23, 18.06], [3.91, 7.66, 18.06], [5.3, 13.23, 19.17], [2.63, 13.23, 19.32], [2.64, 9.45, 19.32], [5.3, 15.12, 19.32], [5.31, 11.34, 19.32], [5.31, 9.45, 19.47], [3.96, 11.43, 20.65], [1.41, 15.03, 20.53], [4.07, 15.0, 20.77], [1.3, 11.42, 20.64], [2.71, 9.45, 21.88], [5.27, 9.47, 21.95], [5.3, 13.22, 21.99], [2.63, 11.35, 21.99], [2.64, 15.11, 22.01], [2.61, 13.22, 22.13], [1.17, 7.68, 23.12], [3.92, 11.3, 23.44], [1.22, 11.2, 23.18], [3.87, 7.59, 23.51], [5.23, 13.22, 24.62], [2.58, 13.19, 24.76], [2.59, 9.46, 24.65], [0.09, 7.6, 24.58], [0.09, 11.3, 24.6], [5.08, 9.45, 24.85], [1.54, 15.06, 25.69], [1.53, 11.3, 25.72], [1.07, 9.39, 42.8], [3.74, 6.87, 42.82], [3.75, 6.88, 39.15], [1.06, 9.39, 39.15], [1.07, 9.39, 35.49], [3.74, 6.87, 35.49], [3.75, 6.9, 31.77], [1.07, 9.41, 31.7], [0.98, 9.44, 27.95], [3.81, 6.81, 28.0], [1.08, 4.35, 42.8], [3.76, 1.83, 42.82], [3.77, 1.84, 39.15], [1.07, 4.35, 39.15], [1.08, 4.35, 35.49], [3.76, 1.83, 35.49], [3.76, 1.85, 31.86], [1.08, 4.38, 31.91], [1.07, 4.38, 28.35], [3.75, 1.88, 28.18], [1.05, 14.43, 42.8], [3.73, 11.91, 42.82], [3.74, 11.92, 39.15], [1.05, 14.43, 39.15], [1.05, 14.43, 35.49], [3.73, 11.91, 35.49], [3.73, 11.92, 31.77], [1.06, 14.45, 31.89], [1.05, 14.49, 28.32], [3.8, 12.06, 28.02]], "relaxed_positions_A": [[1.66, 0.02, 7.58], [1.63, 3.77, 7.62], [5.16, 5.68, 8.43], [2.6, 5.68, 8.55], [2.6, 1.9, 8.57], [0.15, 7.53, 8.67], [0.14, 3.81, 8.69], [5.23, 1.88, 8.59], [3.91, 3.82, 9.78], [1.24, 7.45, 10.1], [3.96, 7.52, 9.86], [1.19, 3.87, 10.17], [2.65, 1.89, 11.17], [5.32, 1.88, 11.3], [5.28, 5.69, 11.32], [2.67, 3.77, 11.29], [2.64, 7.56, 11.29], [2.71, 5.67, 11.41], [1.33, 0.09, 12.65], [4.09, 3.67, 12.53], [1.44, 3.69, 12.75], [4.0, 0.1, 12.64], [5.32, 5.67, 13.82], [2.65, 5.67, 13.97], [2.66, 1.89, 13.97], [5.32, 7.56, 13.97], [5.33, 3.78, 13.97], [5.33, 1.89, 14.12], [3.92, 3.89, 15.23], [1.39, 7.45, 15.23], [4.06, 7.45, 15.38], [1.25, 3.89, 15.38], [2.66, 1.89, 16.49], [5.33, 1.89, 16.64], [5.32, 5.67, 16.64], [2.66, 3.78, 16.64], [2.65, 7.56, 16.64], [2.65, 5.67, 16.79], [1.26, 0.11, 17.91], [4.07, 3.67, 17.91], [1.4, 3.67, 18.06], [3.93, 0.11, 18.06], [5.32, 5.67, 19.17], [2.65, 5.67, 19.32], [2.66, 1.89, 19.32], [5.32, 7.56, 19.32], [5.33, 3.78, 19.32], [5.33, 1.89, 19.47], [4.0, 3.89, 20.68], [1.43, 7.48, 20.54], [4.08, 7.45, 20.76], [1.33, 3.88, 20.65], [2.73, 1.89, 21.88], [5.29, 1.91, 21.99], [5.31, 5.65, 22.01], [2.65, 3.78, 22.02], [2.65, 7.54, 22.0], [2.63, 5.67, 22.15], [1.18, 0.09, 23.12], [3.93, 3.73, 23.5], [1.25, 3.67, 23.19], [3.88, 0.05, 23.57], [5.25, 5.67, 24.63], [2.61, 5.71, 24.79], [2.62, 1.9, 24.85], [0.14, 0.02, 24.57], [0.15, 3.76, 24.59], [5.24, 1.89, 24.79], [1.54, 7.6, 25.68], [1.57, 3.84, 25.75], [1.64, 7.58, 7.58], [1.61, 11.33, 7.62], [5.14, 13.24, 8.43], [2.58, 13.24, 8.55], [2.58, 9.45, 8.57], [0.13, 15.09, 8.67], [0.12, 11.37, 8.69], [5.21, 9.44, 8.59], [3.89, 11.38, 9.78], [1.22, 15.01, 10.1], [3.94, 15.08, 9.86], [1.17, 11.43, 10.17], [2.63, 9.45, 11.17], [5.3, 9.44, 11.3], [5.26, 13.25, 11.32], [2.65, 11.33, 11.29], [2.66, 0.01, 11.29], [2.69, 13.22, 11.41], [1.31, 7.65, 12.65], [4.07, 11.23, 12.53], [1.42, 11.25, 12.75], [3.98, 7.66, 12.64], [5.3, 13.23, 13.82], [2.63, 13.23, 13.97], [2.64, 9.45, 13.97], [5.3, 15.12, 13.97], [5.31, 11.34, 13.97], [5.31, 9.45, 14.12], [3.9, 11.44, 15.23], [1.37, 15.01, 15.23], [4.04, 15.01, 15.38], [1.23, 11.44, 15.38], [2.64, 9.45, 16.49], [5.31, 9.45, 16.64], [5.3, 13.23, 16.64], [2.64, 11.34, 16.64], [2.63, 15.12, 16.64], [2.63, 13.23, 16.79], [1.24, 7.66, 17.91], [4.05, 11.23, 17.91], [1.38, 11.23, 18.06], [3.91, 7.66, 18.06], [5.3, 13.23, 19.17], [2.63, 13.23, 19.32], [2.64, 9.45, 19.32], [5.3, 15.12, 19.32], [5.31, 11.34, 19.32], [5.31, 9.45, 19.47], [3.96, 11.44, 20.66], [1.42, 15.03, 20.53], [4.07, 15.0, 20.78], [1.3, 11.43, 20.65], [2.71, 9.45, 21.89], [5.27, 9.46, 21.96], [5.29, 13.22, 22.01], [2.62, 11.35, 22.0], [2.63, 15.11, 22.02], [2.61, 13.23, 22.15], [1.17, 7.68, 23.13], [3.92, 11.3, 23.46], [1.22, 11.2, 23.2], [3.88, 7.59, 23.52], [5.22, 13.22, 24.63], [2.59, 13.18, 24.78], [2.6, 9.46, 24.67], [0.1, 7.59, 24.6], [0.1, 11.3, 24.62], [5.09, 9.45, 24.86], [1.54, 15.07, 25.7], [1.53, 11.3, 25.73], [1.07, 9.4, 42.78], [3.75, 6.88, 42.81], [3.76, 6.89, 39.14], [1.07, 9.4, 39.13], [1.07, 9.4, 35.47], [3.75, 6.88, 35.47], [3.75, 6.91, 31.76], [1.07, 9.41, 31.72], [0.99, 9.44, 27.96], [3.83, 6.82, 28.0], [1.08, 4.36, 42.78], [3.76, 1.84, 42.81], [3.77, 1.85, 39.14], [1.08, 4.36, 39.13], [1.08, 4.36, 35.47], [3.76, 1.84, 35.47], [3.76, 1.85, 31.85], [1.09, 4.38, 31.91], [1.09, 4.37, 28.36], [3.77, 1.87, 28.17], [1.06, 14.44, 42.78], [3.73, 11.92, 42.81], [3.74, 11.93, 39.14], [1.05, 14.44, 39.13], [1.06, 14.44, 35.47], [3.73, 11.92, 35.47], [3.74, 11.92, 31.76], [1.06, 14.45, 31.9], [1.07, 14.49, 28.33], [3.82, 12.06, 28.01]], "largest_force_eV_per_A": 0.021}, "notes_on_the_results": {"warnings": ["LaAlO₃'s bare levels, and so the dipole, are those of its partly filled plane, and may be far from a real surface's. So may the line-up, where the crystals hardly bond."]}, "run_times": ["structure search with the learned potential PET-MAD and D3 (170 atoms): 522 s on 16 vCPUs (AMD EPYC).", "r²SCAN+rVV10 potentials and edges of a bulk crystal in our DFT code, 2 runs (2 to 10 atoms): 3 to 9 s each on 16 vCPUs (AMD EPYC, Intel Xeon).", "HSE06 band edges of a bulk crystal in our DFT code, 2 runs (2 to 10 atoms): 5 to 6 s each on 16 vCPUs (AMD EPYC).", "r²SCAN+rVV10 relaxation of a slab in our DFT code, 7 runs (30 to 170 atoms): 22 to 445 s each on 16 vCPUs (AMD EPYC, Intel Xeon).", "r²SCAN+rVV10 single point of a slab in our DFT code, 7 runs (30 to 170 atoms): 39 to 395 s each on 16 vCPUs (AMD EPYC, Intel Xeon)."]}